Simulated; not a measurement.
{"series": "On β-ZrF₄(100), one Zr atom takes one PEt₃ after another", "what_changes": "their number", "about": "These values are gathered from the members' own records, and the series may have further members that aren't given here. A pair of members is compared in the methods that have both. The methods disagree on it if two put it in opposite orders, each by more than any stated margin, and it's otherwise too close to tell if one is within that margin. Signs are counted likewise. A percentage is null where the mean size is within the margin. Agreement between methods doesn't show that they're right.", "quantities": [{"quantity": "the energy of the whole removal from this site, in eV", "methods_and_checks": ["A model of a step in thermal atomic layer etching. Materials and reagents are varied systematically, so this pair needn't be a known or workable etch. Each value is the energy of its equation's right side less the left, so a large positive one is a very unfavourable step. What isn't in square brackets is a gas. Each gas is the one written molecule, though some would condense or form dimers, as those of Al and Ga do strongly. Plane-wave PAW DFT, with no zero-point terms. Learned potentials proposed the structures, r²SCAN+rVV10 converged them, and any other method is a single point on those. RPBE has no dispersion term, so can put a state that dispersion binds, as it does a large adsorbed molecule, far too high. This sort of step hasn't been checked against measurements on surfaces. With two or more ligands on the atom, one search alone can miss a far lower form. "], "members": [{"member": "1", "note": "[surface] + PEt₃ → [vacancy] + ZrF₄(PEt₃).", "r²SCAN+rVV10": 2.46, "HSE06-D3(BJ)": 2.12, "rev-vdW-DF2": 1.72, "RPBE": 0.14, "ωB97M-V": 2.55}, {"member": "2", "note": "[surface] + 2 PEt₃ → [vacancy] + ZrF₄(PEt₃)₂.", "r²SCAN+rVV10": 1.59, "HSE06-D3(BJ)": 1.26, "rev-vdW-DF2": 0.98, "RPBE": 0.04, "ωB97M-V": 1.7}], "agreement": {"margin": 0.03, "all methods but RPBE": {"on_each_member's_sign": {"agree": 2, "disagree": 0}, "on_each_pair's_order": {"agree": 1, "disagree": 0}}, "all methods": {"on_each_member's_sign": {"agree": 2, "disagree": 0}, "on_each_pair's_order": {"agree": 1, "disagree": 0}}, "HSE06-D3(BJ) against r²SCAN+rVV10": {"on_each_member's_sign": {"agree": 2, "disagree": 0}, "on_each_pair's_order": {"agree": 1, "disagree": 0}, "mean_difference": -0.335, "mean_absolute_difference_as_percent_of_the_mean_size": 16.5, "mean_absolute_difference_in_changes_between_members_as_percent_of_their_mean_size": 1.1}, "rev-vdW-DF2 against r²SCAN+rVV10": {"on_each_member's_sign": {"agree": 2, "disagree": 0}, "on_each_pair's_order": {"agree": 1, "disagree": 0}, "mean_difference": -0.675, "mean_absolute_difference_as_percent_of_the_mean_size": 33.3, "mean_absolute_difference_in_changes_between_members_as_percent_of_their_mean_size": 14.9}, "ωB97M-V against r²SCAN+rVV10": {"on_each_member's_sign": {"agree": 2, "disagree": 0}, "on_each_pair's_order": {"agree": 1, "disagree": 0}, "mean_difference": 0.1, "mean_absolute_difference_as_percent_of_the_mean_size": 4.9, "mean_absolute_difference_in_changes_between_members_as_percent_of_their_mean_size": 2.3}, "RPBE against r²SCAN+rVV10": {"on_each_member's_sign": {"agree": 2, "disagree": 0}, "on_each_pair's_order": {"agree": 1, "disagree": 0}, "mean_difference": -1.94, "mean_absolute_difference_as_percent_of_the_mean_size": 95.6, "mean_absolute_difference_in_changes_between_members_as_percent_of_their_mean_size": 88.5}}}, {"quantity": "the energy of the whole removal from the bulk crystal, in eV", "methods_and_checks": ["A model of a step in thermal atomic layer etching. Materials and reagents are varied systematically, so this pair needn't be a known or workable etch. Each value is the energy of its equation's right side less the left, so a large positive one is a very unfavourable step. What isn't in square brackets is a gas. Each gas is the one written molecule, though some would condense or form dimers, as those of Al and Ga do strongly. Plane-wave PAW DFT, with no zero-point terms. Learned potentials proposed the structures, r²SCAN+rVV10 converged them, and any other method is a single point on those. RPBE has no dispersion term, so can put a state that dispersion binds, as it does a large adsorbed molecule, far too high. This sort of step hasn't been checked against measurements on surfaces. With two or more ligands on the atom, one search alone can miss a far lower form. "], "members": [{"member": "1", "note": "[Zr's share of the crystal] + PEt₃ → ZrF₄(PEt₃).", "r²SCAN+rVV10": 1.6, "HSE06-D3(BJ)": 1.31, "rev-vdW-DF2": 1.04, "RPBE": -0.13, "ωB97M-V": 1.68}, {"member": "2", "note": "[Zr's share of the crystal] + 2 PEt₃ → ZrF₄(PEt₃)₂.", "r²SCAN+rVV10": 0.73, "HSE06-D3(BJ)": 0.45, "rev-vdW-DF2": 0.3, "RPBE": -0.23, "ωB97M-V": 0.83}], "agreement": {"margin": 0.03, "all methods but RPBE": {"on_each_member's_sign": {"agree": 2, "disagree": 0}, "on_each_pair's_order": {"agree": 1, "disagree": 0}}, "all methods": {"on_each_member's_sign": {"agree": 0, "disagree": 2}, "on_each_pair's_order": {"agree": 1, "disagree": 0}}, "HSE06-D3(BJ) against r²SCAN+rVV10": {"on_each_member's_sign": {"agree": 2, "disagree": 0}, "on_each_pair's_order": {"agree": 1, "disagree": 0}, "mean_difference": -0.285, "mean_absolute_difference_as_percent_of_the_mean_size": 24.5, "mean_absolute_difference_in_changes_between_members_as_percent_of_their_mean_size": 1.1}, "rev-vdW-DF2 against r²SCAN+rVV10": {"on_each_member's_sign": {"agree": 2, "disagree": 0}, "on_each_pair's_order": {"agree": 1, "disagree": 0}, "mean_difference": -0.495, "mean_absolute_difference_as_percent_of_the_mean_size": 42.5, "mean_absolute_difference_in_changes_between_members_as_percent_of_their_mean_size": 14.9}, "ωB97M-V against r²SCAN+rVV10": {"on_each_member's_sign": {"agree": 2, "disagree": 0}, "on_each_pair's_order": {"agree": 1, "disagree": 0}, "mean_difference": 0.09, "mean_absolute_difference_as_percent_of_the_mean_size": 7.7, "mean_absolute_difference_in_changes_between_members_as_percent_of_their_mean_size": 2.3}, "RPBE against r²SCAN+rVV10": {"on_each_member's_sign": {"agree": 0, "disagree": 2}, "on_each_pair's_order": {"agree": 1, "disagree": 0}, "mean_difference": -1.34, "mean_absolute_difference_as_percent_of_the_mean_size": 115.5, "mean_absolute_difference_in_changes_between_members_as_percent_of_their_mean_size": 88.5}}}]}